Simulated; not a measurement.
{"formula": "Ca(NH3)2Br2", "space_group": "C2/m", "property": "effective masses", "method": {"name": "r²SCAN+rVV10 without spin–orbit coupling or phonons, as the bare bands' conductivity masses, averaged over each edge's carriers at 300 K", "program": "The DFT code and BoltzTraP2 26.3.1", "known_error": "In our tests against HSE06 with spin–orbit coupling, r²SCAN's mean masses were 8% off for the electrons of 12 semiconductors and 13% off for the holes of nine, which were mostly too light."}, "notes": ["A carrier's mass is the harmonic mean over directions.", "The distance to the next band is the least at one k-point, among the states within 0.1 eV of the edge.", "The remaining notes are on the crystal's structure and ground state.", "The gap in r²SCAN+rVV10 is typically 20 to 30% too narrow, by our tests."], "structure": {"cell": {"a": 13.221, "b": 4.265, "c": 6.014, "beta": 96.8}, "sites": [["Ca", "2a", 0, 0, 0], ["N", "4i", 0.1306, 0, 0.327], ["H", "4i", 0.2013, 0, 0.2751], ["H", "8j", 0.1276, 0.1888, 0.4298], ["Br", "4i", 0.3891, 0, 0.19]], "relaxed_in": "r²SCAN+rVV10", "starting_structure": "a guess, made by putting other elements into another crystal's structure, and relaxing or resizing it with learned potentials"}, "values": {"electron_mass_mₑ": 0.42, "electron_masses_by_direction_mₑ": {"at 29° from [10−1]": 0.38, "at 12° from [101]": 0.43, "along b": 0.46}, "electron_density_of_states_mass_mₑ": 0.42, "effective_density_of_conduction_states_at_300_K_per_cm3": 6.7e+18, "conduction_bottom_at": "Γ", "distance_to_the_next_conduction_band_eV": 0.79, "hole_mass_mₑ": 2.2, "hole_masses_by_direction_mₑ": {"at 30° from [101]": 1.4, "along b": 2.9, "at 11° from [10−1]": 3.8}, "hole_density_of_states_mass_mₑ": 2.4, "effective_density_of_valence_states_at_300_K_per_cm3": 9.2e+19, "valence_top_at": "Γ", "distance_to_the_next_valence_band_eV": 0.28}, "ground_state": {"method": "r²SCAN+rVV10", "program": "dft", "energy_above_hull_meV_per_atom": 0, "magnetic_order": "none"}, "run_times": {"this_property": ["r²SCAN+rVV10 single point with band energies, 5 runs (11 atoms, 72 k-points): from 4 s (bands at 157 k-points) to 7 s (bands at 320 k-points) on 16 vCPUs (AMD EPYC), summing to 27 s.", "BoltzTraP2, band interpolation and Boltzmann transport (11 atoms, 4 bands, 501 irreducible k-points): 8 s on 4 vCPUs (Intel Xeon).", "Together these used 7.7 vCPU-minutes."]}}